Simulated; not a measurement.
{"material": "P-3m1 Ta₂C(01-11) on R-3m KBiS₂(10-14)", "family": "metals on semiconductors and insulators", "design": {"substrate": "KBiS2", "film": "Ta2C", "fit": 1}, "method": "One abrupt interface between two stoichiometric slabs in vacuum, at 0 K, with the film strained to the substrate. Indices are on the axes of each space group's standard setting. Each crystal was relaxed beforehand in r²SCAN+rVV10 in VASP. The learned potential PET-MAD ranked its faces and endings, and with D3 chose the arrangement, and but for magnetic metals and some other magnets set the film's thinning and inner displacements and each slab's far face, which DFT holds as they are. r²SCAN+rVV10 in our DFT code (PAW, 480 eV, dipole correction) relaxed up to 6 Å on each side of the interface, and the same atoms of each slab alone, for up to three pairs of endings. The values are those of the pair with the highest work of separation less the cost of its two cuts, which is the potential's less what the bare slabs gain in DFT. Band edges are those of the unstrained bulk crystals in HSE06, plus any spin–orbit shift, lined up by the atoms' potentials in each slab's middle, and followed to the interface along any field there. The spin–orbit shifts of KBiS₂ are HSE06's own, on that build. They're how far the whole zone's edges move, against the mean potential, when the coupling is turned on.", "check_against_measurements": {"summary": "The barriers were compared with published measurements on 249 pairs, whatever face was measured and with a pair's two barriers related by its measured gap, and were 0.45 eV off for electrons and 0.53 for holes (root mean square), with the largest misses on wide gaps. Their differences between two substrates under one metal beat predicting none, though for electrons only narrowly without the gaps of over 5 eV, but those between two metals on one substrate didn't: they were 0.44 eV off against 0.38, though 70% of those measured at 0.2 eV or more had the right sign. The works were compared with those of 62 pairs, mostly from liquid drops on ceramics or glass and then raised by 28% (the median by which the solid metals' calculated surface energies exceed their liquids' measured surface tensions), and were 0.76 J/m² too high on average, most of all on nitrides, SiC and diamond, and their differences were worse than predicting none (1.04 against 0.54 J/m²). The dipole is unchecked. Where two metals' barriers were calculated to differ by 0.65 eV or more, the measured difference was typically a third of that, so a ranking of metals is the calculation's, and may not hold in real contacts. The 25 electron barriers that were calculated at 0.6 eV or less, with 1.5 eV or more for holes, were 0.5 eV too low on average. About a fifth of the library was added after this comparison: most of its magnets, ordered alloys and semimetals, every crystal of over 24 atoms, and those with Pr, Nd or a noble gas. Eleven electron barriers with those metals, seven of them Cr's, were then 0.77 eV off, or 0.43 without Cr on BN, which was 2.2 eV too low. Three more were stopped unfinished.", "properties": {"electron barrier": {"bar": "missed, with an error in a change of substrate of 0.63 eV, against a bar of 0.40 and 1.31 for predicting no change", "least_change_taken_as_resolved": "0.65 eV"}, "hole barrier": {"bar": "missed, with an error in a change of substrate of 0.80 eV, against a bar of 0.40 and 1.71 for predicting no change", "least_change_taken_as_resolved": "0.8 eV"}}, "failed": {"a barrier's change between two metals on one substrate": "an error of 0.44 eV, against a bar of 0.40 and 0.38 for predicting no change", "work of separation": "an error in a change of 1.04 J/m², against a bar of 0.45 and 0.54 for predicting no change"}}, "known_limit": "Against measurements of liquid metals on crystals with a gap, this method's works of separation did worse than predicting no change. They are those of ideal, clean faces, and can be many times the measured ones, above all on diamond, SiC and nitrides. Our DFT code often warns that a k-mesh, which is shifted off Γ, lacks the crystal's symmetry. For 107 bulk crystals with that warning, the HSE06 gaps were within 0.1 eV of VASP's. Its effect on the slabs is untested.", "warnings": ["Nothing tests how far the two crystals would react in time, or whether this interface could be grown. Other faces, endings or oxygen contents can give very different values."], "caution": "Some of these results are doubtful; see the notes after them.", "substrate": {"formula": "KBiS2", "space_group": "R-3m", "lattice_lengths_A": [4.108, 4.108, 22.064], "face": "(10-14)", "cells_in_the_ending": 1, "outer_planes_before_relaxing": "KBiS₂, KBiS₂ at 3.1 Å", "on_the_relaxed_bare_face": "each element's outermost atom lies at a depth of 0.0 Å for K, 0.1 Å for S and 0.3 Å for Bi", "hse06_gap_eV": 1.55, "r2scan_rvv10_gap_without_spin_orbit_coupling_eV": 1.78, "spin_orbit_coupling_included": true, "bare_ionisation_energy_eV": 5.11, "bare_electron_affinity_eV": 3.56}, "film": {"formula": "Ta2C", "space_group": "P-3m1", "lattice_lengths_A": [3.103, 3.103, 4.935], "face": "(01-11)", "cells_in_the_ending": 1, "outer_planes_before_relaxing": "TaC, Ta at 0.4 Å, TaC at 2.5 Å, Ta at 2.7 Å", "on_the_relaxed_bare_face": "each element's outermost atom lies at a depth of 0.0 Å for C and 0.1 Å for Ta", "note": "The lattice lengths are the unstrained crystal's, and the bare levels the strained film's.", "bare_work_function_eV": 4.55}, "fit": "6 cells of Ta₂C(01-11) on 3 of KBiS₂(10-14), with [5-4-13] along [3-2-1-1], in 107.9 Å² and 174 atoms; the film is strained by +3.1% and +0.0% in the plane and −1.0% along its normal", "values": {"electron_barrier_eV": null, "hole_barrier_eV": null, "work_of_separation_J_per_m2": 2.07, "shortest_distance_across_A": 2.43, "interface_dipole_eV": null}, "standard_errors": {"electron_barrier_eV": null, "hole_barrier_eV": null, "interface_dipole_eV": null}, "definitions": {"electron_barrier_eV": "The substrate's conduction edge less the Fermi level.", "hole_barrier_eV": "The Fermi level less the substrate's valence edge.", "work_of_separation_J_per_m2": "The energy to part the interface into two relaxed slabs, with the film still strained.", "shortest_distance_across_A": "The shortest distance between an atom of the substrate and one of the film.", "interface_dipole_eV": "How far joining raises the film's levels against the substrate's, from where a common vacuum level puts them.", "standard_errors": "Rough allowances for tied endings, a field in a slab, charge in r²SCAN's bands or a semimetal's gap on the k-mesh. They aren't statistical, and leave out the method's own error."}, "search": ["the learned potential PET-MAD, with D3's dispersion, relaxed 32 placings, and has a work of separation of 2.16 J/m² for this one", "KBiS₂ ends, before relaxing and in one cell of its face, in KBiS₂, KBiS₂ at 3.1 Å", "Ta₂C ends, before relaxing and in one cell of its face, in TaC, Ta at 0.4 Å, TaC at 2.5 Å, Ta at 2.7 Å"], "other_endings": [], "bonding": "shortest distance across 2.43 Å (Ta–S, the film's atom first); contacts within 1.17 times their covalent radii and 0.7 Å of both atoms' shortest: Ta–S 13.9 per nm² at 2.43–2.81 Å, Ta–Bi 4.6 per nm² at 2.97–3.50 Å, C–K 0.9 per nm² at 3.09 Å", "structure": {"cell_A": [[4.108, 8.752, 0.0], [-8.216, 8.752, 0.0], [0.0, 0.0, 44.8]], "symbols": "S K Bi S S K Bi S S K Bi S S K Bi S S K Bi S S K Bi S S K Bi S S K Bi S S K Bi S S K Bi S S K Bi S S K Bi S S K Bi S S K Bi S S K Bi S S K Bi S S K Bi S S K Bi S S K Bi S S K Bi S S K Bi S Ta C Ta Ta C Ta Ta C Ta Ta C Ta Ta C Ta Ta C Ta Ta C Ta Ta C Ta Ta C Ta Ta C Ta Ta C Ta Ta C Ta Ta C Ta Ta C Ta Ta C Ta Ta C Ta Ta C Ta Ta C Ta Ta C Ta Ta C Ta Ta C Ta Ta C Ta Ta C Ta Ta C Ta Ta C Ta Ta C Ta Ta C Ta Ta C Ta Ta C Ta Ta C Ta", "substrate_atoms": 84, "positions_from_the_learned_potential_A": [[-6.16, 8.37, 7.28], [-4.1, 5.93, 7.17], [-0.0, 10.18, 7.47], [-2.05, 12.3, 7.52], [0.0, 10.24, 10.08], [-6.16, 7.83, 10.33], [-2.05, 12.32, 10.2], [-4.11, 5.46, 10.42], [-2.05, 12.2, 13.18], [-0.0, 9.79, 13.32], [-4.11, 5.41, 13.32], [-6.16, 7.38, 13.46], [-4.11, 5.38, 16.17], [-2.05, 11.72, 16.31], [-6.16, 7.34, 16.31], [-0.0, 9.31, 16.45], [-6.16, 7.31, 19.16], [-4.11, 4.9, 19.3], [-0.0, 9.27, 19.3], [-2.05, 11.24, 19.44], [0.04, 9.28, 22.07], [-6.14, 6.93, 22.7], [-2.23, 11.21, 22.08], [-3.98, 4.44, 22.45], [-3.22, 14.5, 26.54], [-5.73, 13.42, 24.9], [3.5, 8.32, 25.5], [-0.28, 3.16, 26.52], [2.05, 8.37, 7.28], [-4.1, 14.68, 7.17], [-4.11, 10.18, 7.47], [-6.16, 12.3, 7.52], [-4.11, 10.24, 10.08], [2.06, 7.83, 10.33], [-6.16, 12.32, 10.2], [-4.11, 14.21, 10.42], [-6.16, 12.2, 13.18], [-4.11, 9.79, 13.32], [-4.11, 14.17, 13.32], [2.05, 7.38, 13.46], [-4.11, 14.13, 16.17], [-6.16, 11.72, 16.31], [2.05, 7.34, 16.31], [-4.11, 9.31, 16.45], [2.05, 7.31, 19.16], [-4.11, 13.65, 19.3], [-4.11, 9.27, 19.3], [-6.16, 11.24, 19.44], [-4.07, 9.24, 22.07], [2.05, 6.94, 22.33], [-6.27, 11.21, 22.23], [-4.02, 13.15, 22.36], [1.05, 6.98, 25.92], [-2.1, 4.88, 24.99], [-1.61, 8.34, 25.59], [0.9, 10.44, 26.47], [-2.05, 8.37, 7.28], [0.0, 5.93, 7.17], [-0.0, 1.42, 7.47], [-2.05, 3.55, 7.52], [0.0, 1.49, 10.08], [-2.05, 7.83, 10.33], [-2.05, 3.57, 10.2], [0.0, 5.46, 10.42], [-2.05, 3.45, 13.18], [-0.0, 1.04, 13.32], [-0.0, 5.41, 13.32], [-2.05, 7.38, 13.46], [-0.0, 5.38, 16.17], [-2.05, 2.97, 16.31], [-2.05, 7.34, 16.31], [-0.0, 0.56, 16.45], [-2.05, 7.31, 19.16], [-0.0, 4.9, 19.3], [-0.0, 0.52, 19.3], [-2.05, 2.49, 19.44], [0.04, 0.51, 22.05], [-1.97, 6.93, 22.18], [-2.12, 2.5, 22.1], [0.04, 4.4, 22.48], [-4.51, 7.25, 26.55], [-1.29, 12.54, 25.14], [-5.91, 10.11, 25.47], [-3.23, 10.4, 25.65], [-2.74, 3.99, 37.56], [3.41, 8.94, 37.63], [1.33, 9.54, 37.33], [3.48, 8.81, 35.32], [1.38, 9.46, 35.23], [-2.09, 2.81, 35.05], [1.49, 9.25, 33.05], [-1.98, 2.61, 32.88], [0.02, 12.02, 32.71], [-1.88, 2.42, 30.69], [0.12, 11.81, 30.55], [2.13, 8.12, 30.41], [0.18, 11.71, 28.42], [-1.89, 12.25, 28.17], [2.92, 9.97, 27.94], [-6.85, 8.37, 37.56], [-0.69, 13.31, 37.63], [-2.77, 13.91, 37.33], [-0.63, 13.19, 35.32], [-2.73, 13.83, 35.23], [-6.2, 7.19, 35.05], [-2.62, 13.62, 33.05], [-6.09, 6.99, 32.88], [-4.08, 16.4, 32.71], [-5.99, 6.8, 30.68], [-3.99, 16.21, 30.53], [-1.98, 12.43, 30.41], [-3.94, 16.12, 28.36], [2.24, 7.95, 28.28], [-1.22, 14.29, 28.09], [-4.11, 9.83, 37.56], [-2.06, 6.02, 37.63], [-4.14, 6.62, 37.33], [-2.0, 5.9, 35.32], [-4.1, 6.54, 35.23], [-3.46, 8.65, 35.05], [-3.99, 6.33, 33.05], [-3.35, 8.45, 32.88], [-5.45, 9.1, 32.71], [-3.25, 8.26, 30.68], [-5.36, 8.9, 30.53], [-3.35, 5.17, 30.43], [-5.32, 8.8, 28.35], [-7.36, 9.4, 28.24], [-2.59, 7.0, 28.09], [-0.0, 5.45, 37.56], [-6.17, 10.39, 37.63], [-0.04, 2.24, 37.33], [-6.1, 10.27, 35.32], [0.01, 2.16, 35.23], [0.65, 4.27, 35.05], [0.12, 1.96, 33.05], [0.76, 4.07, 32.88], [-1.34, 4.73, 32.71], [0.87, 3.89, 30.69], [-1.24, 4.54, 30.56], [-7.46, 9.56, 30.42], [-1.18, 4.43, 28.45], [-3.24, 4.96, 28.16], [-6.66, 11.42, 28.08], [-1.37, 11.29, 37.56], [0.67, 7.48, 37.63], [-1.41, 8.08, 37.33], [0.74, 7.35, 35.32], [-1.36, 8.0, 35.23], [-0.72, 10.11, 35.05], [-1.25, 7.79, 33.05], [-0.61, 9.9, 32.88], [-2.71, 10.56, 32.71], [-0.52, 9.7, 30.68], [-2.61, 10.34, 30.51], [-0.6, 6.66, 30.41], [-2.6, 10.26, 28.24], [-4.63, 10.85, 28.26], [0.21, 8.47, 27.91], [2.74, 6.91, 37.56], [-3.43, 11.85, 37.63], [-5.51, 12.45, 37.33], [-3.37, 11.73, 35.32], [-5.47, 12.37, 35.23], [-4.83, 14.48, 35.05], [-5.36, 12.17, 33.05], [-4.72, 14.28, 32.88], [1.39, 6.19, 32.71], [-4.62, 14.11, 30.68], [1.49, 6.01, 30.52], [-4.7, 10.99, 30.43], [1.54, 5.91, 28.33], [-0.54, 6.44, 28.22], [-3.99, 12.86, 28.16]], "relaxed_positions_A": [[-6.16, 8.37, 7.28], [-4.1, 5.93, 7.17], [-0.0, 10.18, 7.47], [-2.05, 12.3, 7.52], [0.0, 10.24, 10.08], [-6.16, 7.83, 10.33], [-2.05, 12.32, 10.2], [-4.11, 5.46, 10.42], [-2.05, 12.2, 13.18], [0.0, 9.79, 13.32], [-4.11, 5.41, 13.32], [-6.16, 7.38, 13.46], [-4.11, 5.38, 16.17], [-2.05, 11.72, 16.31], [-6.16, 7.34, 16.31], [0.0, 9.31, 16.45], [-6.16, 7.31, 19.16], [-4.11, 4.9, 19.3], [0.0, 9.27, 19.3], [-2.05, 11.24, 19.44], [0.04, 9.26, 22.03], [-6.15, 6.92, 22.7], [-2.24, 11.2, 22.1], [-4.01, 4.42, 22.44], [-3.23, 14.52, 26.58], [-5.74, 13.4, 24.91], [3.42, 8.35, 25.45], [-0.29, 3.18, 26.55], [2.05, 8.37, 7.28], [-4.1, 14.68, 7.17], [-4.11, 10.18, 7.47], [-6.16, 12.3, 7.52], [-4.11, 10.24, 10.08], [2.06, 7.83, 10.33], [-6.16, 12.32, 10.2], [-4.11, 14.21, 10.42], [-6.16, 12.2, 13.18], [-4.11, 9.79, 13.32], [-4.11, 14.17, 13.32], [2.05, 7.38, 13.46], [-4.11, 14.13, 16.17], [-6.16, 11.72, 16.31], [2.05, 7.34, 16.31], [-4.11, 9.31, 16.45], [2.05, 7.31, 19.16], [-4.11, 13.65, 19.3], [-4.11, 9.27, 19.3], [-6.16, 11.24, 19.44], [-4.08, 9.23, 22.04], [2.04, 6.91, 22.31], [-6.27, 11.18, 22.24], [-4.03, 13.15, 22.36], [1.11, 7.03, 25.9], [-2.1, 4.86, 24.97], [-1.57, 8.33, 25.6], [0.9, 10.44, 26.51], [-2.05, 8.37, 7.28], [0.0, 5.93, 7.17], [-0.0, 1.42, 7.47], [-2.05, 3.55, 7.52], [0.0, 1.49, 10.08], [-2.05, 7.83, 10.33], [-2.05, 3.57, 10.2], [0.0, 5.46, 10.42], [-2.05, 3.45, 13.18], [0.0, 1.04, 13.32], [0.0, 5.41, 13.32], [-2.05, 7.38, 13.46], [0.0, 5.38, 16.17], [-2.05, 2.97, 16.31], [-2.05, 7.34, 16.31], [0.0, 0.56, 16.45], [-2.05, 7.31, 19.16], [0.0, 4.9, 19.3], [0.0, 0.52, 19.3], [-2.05, 2.49, 19.44], [0.04, 0.49, 22.03], [-1.98, 6.92, 22.19], [-2.12, 2.49, 22.1], [0.01, 4.39, 22.47], [-4.5, 7.26, 26.56], [-1.3, 12.54, 25.16], [-5.87, 10.06, 25.47], [-3.24, 10.39, 25.6], [-2.73, 3.99, 37.59], [3.42, 8.93, 37.66], [1.34, 9.53, 37.37], [3.49, 8.81, 35.35], [1.39, 9.45, 35.26], [-2.08, 2.81, 35.09], [1.5, 9.24, 33.08], [-1.97, 2.61, 32.91], [0.04, 12.02, 32.74], [-1.86, 2.41, 30.72], [0.13, 11.82, 30.58], [2.12, 8.14, 30.44], [0.19, 11.72, 28.45], [-1.87, 12.25, 28.18], [2.9, 9.98, 27.98], [-6.84, 8.36, 37.59], [-0.68, 13.31, 37.66], [-2.76, 13.91, 37.37], [-0.62, 13.18, 35.35], [-2.72, 13.83, 35.26], [-6.19, 7.19, 35.09], [-2.61, 13.62, 33.08], [-6.08, 6.98, 32.91], [-4.07, 16.39, 32.74], [-5.98, 6.8, 30.72], [-3.99, 16.23, 30.56], [-1.99, 12.46, 30.43], [-3.94, 16.11, 28.41], [2.25, 7.93, 28.32], [-1.23, 14.34, 28.14], [-4.1, 9.82, 37.59], [-2.05, 6.01, 37.66], [-4.13, 6.62, 37.37], [-1.99, 5.89, 35.35], [-4.09, 6.53, 35.26], [-3.45, 8.64, 35.09], [-3.98, 6.33, 33.08], [-3.34, 8.44, 32.91], [-5.44, 9.1, 32.74], [-3.25, 8.26, 30.72], [-5.36, 8.91, 30.55], [-3.36, 5.18, 30.45], [-5.3, 8.8, 28.39], [-7.35, 9.38, 28.26], [-2.57, 7.02, 28.11], [0.01, 5.45, 37.59], [-6.16, 10.39, 37.66], [-0.03, 2.24, 37.37], [-6.09, 10.27, 35.35], [0.02, 2.16, 35.26], [0.66, 4.27, 35.09], [0.13, 1.95, 33.08], [0.77, 4.07, 32.91], [-1.33, 4.72, 32.74], [0.89, 3.89, 30.73], [-1.24, 4.55, 30.59], [-7.47, 9.58, 30.44], [-1.16, 4.43, 28.48], [-3.22, 4.96, 28.2], [-6.65, 11.44, 28.08], [-1.36, 11.28, 37.59], [0.68, 7.47, 37.66], [-1.39, 8.07, 37.37], [0.75, 7.35, 35.35], [-1.35, 7.99, 35.26], [-0.71, 10.1, 35.09], [-1.24, 7.79, 33.08], [-0.6, 9.9, 32.91], [-2.7, 10.56, 32.74], [-0.51, 9.71, 30.72], [-2.61, 10.35, 30.54], [-0.61, 6.67, 30.44], [-2.59, 10.27, 28.32], [-4.62, 10.84, 28.28], [0.22, 8.49, 27.97], [2.75, 6.91, 37.59], [-3.42, 11.85, 37.66], [-5.5, 12.45, 37.37], [-3.36, 11.73, 35.35], [-5.45, 12.37, 35.26], [-4.82, 14.48, 35.09], [-5.35, 12.16, 33.08], [-4.71, 14.28, 32.91], [1.4, 6.18, 32.74], [-4.61, 14.11, 30.74], [1.5, 6.01, 30.56], [-4.71, 11.01, 30.46], [1.55, 5.91, 28.4], [-0.51, 6.43, 28.24], [-4.01, 12.87, 28.19]], "largest_force_eV_per_A": 0.037}, "notes_on_the_results": {"warnings": ["The joined cell has rearranged, moving an atom of S in KBiS₂ by 6.2 Å, and another search could end elsewhere.", "The crystals have begun to react or mix, and the values include that. These atoms have lost at least half of their shortest bonds to their own crystal, and are bonded to the other: 1 S of KBiS₂ (from K to Ta).", "The comparison with measurements had no search of the whole zone, and took every spin–orbit shift from r²SCAN, so it doesn't test how the edges of KBiS₂ are found here."], "why_null": "Values of electron_barrier_eV, hole_barrier_eV and interface_dipole_eV that aren't known to be sound are left out."}, "run_times": ["structure search with the learned potential PET-MAD and D3 (174 atoms): 296 s on 16 vCPUs (AMD EPYC).", "r²SCAN+rVV10 potentials and edges of a bulk crystal in our DFT code (4 atoms): 5 s on 16 vCPUs (AMD EPYC).", "HSE06 band edges of a bulk crystal in our DFT code (4 atoms): 7 s on 16 vCPUs (AMD EPYC).", "r²SCAN+rVV10 relaxation of a slab in our DFT code, 3 runs (84 to 174 atoms): 60 to 485 s each on 16 vCPUs (AMD EPYC, Intel Xeon).", "r²SCAN+rVV10 single point of a slab in our DFT code (174 atoms): 474 s on 60 vCPUs (Intel Xeon).", "r²SCAN+rVV10 single point of a slab in our DFT code, 2 runs (84 to 90 atoms): 60 to 127 s each on 16 vCPUs (Intel Xeon).", "HSE06 band edges of KBiS₂, at listed points and over the zone, in our DFT code (4 atoms): 15 s on 16 vCPUs (AMD EPYC).", "HSE06 band edges of KBiS₂ over the zone, without and with spin–orbit coupling, each started from r²SCAN, in our DFT code (4 atoms): 42 s on 16 vCPUs (Intel Xeon)."]}